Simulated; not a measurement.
{"material": "amorphous Si₅₂La₄₈ oxide", "family": "silicate, aluminate and oxynitride glasses", "design": {"Al": 0, "Mg": 0, "Sr": 0, "La": 48, "Y": 0, "Sc": 0, "Ta": 0, "Ti": 0, "nitrogen": 0}, "nominal_atomic_percent": {"Si": 18.84, "La": 17.39, "O": 63.77}, "method": "One small cell of this glass, which a learned potential quenched from the melt. r²SCAN in the DFT code relaxed the atoms without spin, in a cell whose volume the potential had set, and HSE06 was run on the result. A gap lies between a cell's highest filled and lowest empty levels at Γ, so tail and defect states count. The formation energy is from the elements' crystals and O₂ and N₂ molecules, with no correction. The quench is many orders of magnitude faster than any real melt's, and the glass has no hydrogen or pores, so a deposited film may be denser or lighter. This composition may crystallise or unmix when it is really melted.", "check_against_measurements": "None of these values has been checked against measurements.", "atoms_in_the_cell": {"La": 14, "O": 51, "Si": 15}, "shows_crystalline_order": false, "formation_energy_ev_per_atom": -3.335, "r2scan_gap_ev": 4.247, "hse06_gap_ev": 5.38, "relaxation": {"converged": true, "steps": 6, "energy_change_ev": -0.107, "largest_force_left_ev_per_angstrom": 0.046}, "structure_from_the_learned_potential": {"cubic_cell_side_angstrom": 10.568, "positions_angstrom": {"La": [[6.293, 6.681, 9.872], [8.691, 3.02, 0.126], [8.105, 5.377, 3.72], [3.081, 3.81, 8.31], [5.732, 9.345, 6.894], [6.508, 2.744, 7.017], [2.133, 3.743, 1.908], [2.365, 7.766, 6.342], [0.927, 10.536, 9.471], [9.538, 6.18, 7.683], [4.373, 7.079, 3.079], [2.767, 0.806, 5.287], [9.782, 10.026, 6.131], [0.761, 8.518, 2.563]], "O": [[9.792, 2.931, 3.733], [5.286, 0.879, 5.558], [6.601, 4.923, 5.585], [9.728, 4.92, 5.442], [4.791, 3.282, 1.736], [4.762, 8.213, 0.856], [3.651, 9.61, 6.452], [3.297, 1.637, 2.971], [0.6, 4.22, 8.094], [3.928, 9.954, 9.391], [0.568, 6.7, 10.218], [4.971, 7.125, 5.984], [9.419, 9.532, 8.593], [1.437, 3.627, 4.627], [6.81, 8.933, 9.137], [5.935, 1.129, 2.954], [10.206, 1.889, 9.052], [3.462, 4.94, 3.833], [0.635, 2.037, 1.698], [10.297, 2.451, 6.346], [4.932, 1.811, 8.589], [8.851, 1.129, 2.154], [0.062, 7.808, 6.633], [8.616, 6.148, 10.119], [5.678, 5.758, 1.532], [1.165, 10.554, 6.96], [7.557, 1.952, 5.051], [7.999, 0.382, 10.399], [7.06, 9.905, 4.558], [6.506, 4.029, 10.309], [3.013, 7.481, 9.661], [8.592, 3.646, 8.09], [6.879, 7.425, 3.641], [10.311, 4.501, 0.859], [7.503, 0.417, 7.658], [7.692, 9.338, 2.016], [2.522, 5.377, 6.373], [10.102, 9.755, 0.883], [2.284, 6.579, 1.646], [2.668, 4.902, 10.322], [3.559, 3.057, 5.974], [7.157, 6.803, 7.416], [2.25, 9.378, 0.729], [2.629, 1.737, 9.688], [4.711, 0.97, 0.668], [5.218, 5.121, 7.863], [0.332, 0.472, 3.929], [7.412, 3.844, 2.134], [9.675, 6.749, 2.017], [9.268, 8.632, 4.103], [2.51, 8.283, 4.077]], "Si": [[7.942, 10.085, 8.959], [2.154, 6.413, 0.038], [4.097, 1.021, 9.72], [9.888, 6.048, 0.578], [10.101, 3.022, 7.905], [10.269, 1.566, 2.909], [4.655, 1.674, 2.131], [3.565, 8.818, 10.559], [6.493, 0.922, 4.471], [6.068, 4.214, 1.287], [7.762, 8.768, 3.554], [8.665, 10.354, 1.226], [10.433, 3.523, 5.102], [5.941, 5.978, 6.642], [2.862, 4.325, 5.197]]}}, "structure_relaxed_by_dft": {"cubic_cell_side_angstrom": 10.568, "positions_angstrom": {"La": [[6.309, 6.695, 9.898], [8.685, 3.003, 0.131], [8.065, 5.347, 3.723], [3.08, 3.843, 8.298], [5.808, 9.303, 6.79], [6.492, 2.743, 7.007], [2.12, 3.69, 1.871], [2.372, 7.77, 6.369], [0.919, 10.544, 9.528], [9.532, 6.193, 7.673], [4.358, 7.072, 3.107], [2.832, 0.773, 5.284], [9.809, 10.067, 6.15], [0.753, 8.487, 2.578]], "O": [[9.797, 2.901, 3.721], [5.313, 0.875, 5.516], [6.534, 4.913, 5.577], [9.709, 4.896, 5.406], [4.779, 3.292, 1.707], [4.78, 8.237, 0.842], [3.714, 9.601, 6.474], [3.306, 1.607, 2.907], [0.566, 4.254, 8.06], [3.845, 9.995, 9.415], [0.564, 6.74, 10.284], [4.924, 7.108, 5.966], [9.423, 9.554, 8.595], [1.434, 3.601, 4.637], [6.816, 8.935, 9.094], [5.968, 1.171, 2.93], [10.237, 1.905, 9.038], [3.449, 4.912, 3.822], [0.611, 1.993, 1.674], [10.283, 2.436, 6.35], [4.858, 1.839, 8.563], [8.838, 1.068, 2.194], [0.05, 7.802, 6.628], [8.623, 6.118, 10.126], [5.718, 5.753, 1.567], [1.226, 10.508, 6.983], [7.544, 2.016, 5.037], [7.994, 0.379, 10.406], [7.127, 9.958, 4.523], [6.5, 4.043, 10.297], [2.986, 7.522, 9.682], [8.572, 3.623, 8.103], [6.877, 7.448, 3.71], [10.337, 4.477, 0.814], [7.507, 0.458, 7.674], [7.679, 9.28, 1.984], [2.529, 5.374, 6.363], [10.091, 9.733, 0.892], [2.309, 6.611, 1.675], [2.653, 4.943, 10.322], [3.562, 3.058, 5.977], [7.136, 6.81, 7.378], [2.255, 9.394, 0.808], [2.627, 1.802, 9.815], [4.779, 0.97, 0.641], [5.188, 5.151, 7.874], [0.365, 0.462, 3.936], [7.406, 3.801, 2.116], [9.65, 6.675, 2.046], [9.291, 8.641, 4.076], [2.518, 8.299, 4.108]], "Si": [[7.94, 10.096, 8.949], [2.153, 6.445, 0.071], [4.075, 1.056, 9.734], [9.886, 6.025, 0.591], [10.088, 3.036, 7.897], [10.27, 1.527, 2.913], [4.682, 1.681, 2.096], [3.553, 8.852, 0.027], [6.524, 0.956, 4.439], [6.072, 4.208, 1.276], [7.783, 8.768, 3.541], [8.648, 10.324, 1.223], [10.428, 3.495, 5.095], [5.905, 5.981, 6.636], [2.854, 4.313, 5.194]]}}, "run_times": ["a learned potential's quench at 7 K/ps in LAMMPS, 4 melts to a run, 4 runs (400 to 403 atoms): 2,447 to 3,189 s each on 4 vCPUs (AMD EPYC).", "a learned potential's quench of 6 small cells in LAMMPS (80 atoms): 154 s on 4 vCPUs (AMD EPYC).", "r²SCAN relaxation, 6 runs (80 atoms): 34 to 130 s each on 16 vCPUs (Intel Xeon).", "r²SCAN single point, 6 runs (80 atoms): 6 to 15 s each on 16 vCPUs (AMD EPYC, Intel Xeon).", "HSE06 single point, 6 runs (80 atoms): 22 to 50 s each on 16 vCPUs (Intel Xeon)."]}